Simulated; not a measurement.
{"material": "Fm-3m Pd(100) on I-42m Cu₂CdSnTe₄(001)", "family": "metals on semiconductors and insulators", "design": {"substrate": "Cu2CdSnTe4", "film": "Pd", "fit": 1}, "method": "One abrupt interface between two stoichiometric slabs in vacuum, at 0 K, with the film strained to the substrate. Indices are on the axes of each space group's standard setting. Each crystal was relaxed beforehand in r²SCAN+rVV10 in VASP. The learned potential PET-MAD ranked its faces and endings, and with D3 chose the arrangement, and but for magnetic metals and some other magnets set the film's thinning and inner displacements and each slab's far face, which DFT holds as they are. r²SCAN+rVV10 in our DFT code (PAW, 480 eV, dipole correction) relaxed up to 6 Å on each side of the interface, and the same atoms of each slab alone, for up to three pairs of endings. The values are those of the pair with the highest work of separation less the cost of its two cuts, which is the potential's less what the bare slabs gain in DFT. Band edges are those of the unstrained bulk crystals in HSE06, plus any spin–orbit shift from r²SCAN in VASP, lined up by the atoms' potentials in each slab's middle, and followed to the interface along any field there.", "check_against_measurements": {"summary": "The barriers were compared with published measurements on 249 pairs, whatever face was measured and with a pair's two barriers related by its measured gap, and were 0.45 eV off for electrons and 0.53 for holes (root mean square), with the largest misses on wide gaps. Their differences between two substrates under one metal beat predicting none, though for electrons only narrowly without the gaps of over 5 eV, but those between two metals on one substrate didn't: they were 0.44 eV off against 0.38, though 70% of those measured at 0.2 eV or more had the right sign. The works were compared with those of 62 pairs, mostly from liquid drops on ceramics or glass and then raised by 28% (the median by which the solid metals' calculated surface energies exceed their liquids' measured surface tensions), and were 0.76 J/m² too high on average, most of all on nitrides, SiC and diamond, and their differences were worse than predicting none (1.04 against 0.54 J/m²). The dipole is unchecked. Where two metals' barriers were calculated to differ by 0.65 eV or more, the measured difference was typically a third of that, so a ranking of metals is the calculation's, and may not hold in real contacts. The 25 electron barriers that were calculated at 0.6 eV or less, with 1.5 eV or more for holes, were 0.5 eV too low on average. About a fifth of the library was added after this comparison: most of its magnets, ordered alloys and semimetals, every crystal of over 24 atoms, and those with Pr, Nd or a noble gas. Eleven electron barriers with those metals, seven of them Cr's, were then 0.77 eV off, or 0.43 without Cr on BN, which was 2.2 eV too low. Three more were stopped unfinished.", "properties": {"electron barrier": {"bar": "missed, with an error in a change of substrate of 0.63 eV, against a bar of 0.40 and 1.31 for predicting no change", "least_change_taken_as_resolved": "0.65 eV"}, "hole barrier": {"bar": "missed, with an error in a change of substrate of 0.80 eV, against a bar of 0.40 and 1.71 for predicting no change", "least_change_taken_as_resolved": "0.8 eV"}}, "failed": {"a barrier's change between two metals on one substrate": "an error of 0.44 eV, against a bar of 0.40 and 0.38 for predicting no change", "work of separation": "an error in a change of 1.04 J/m², against a bar of 0.45 and 0.54 for predicting no change"}}, "warnings": ["Spin–orbit coupling may close or invert Cu₂CdSnTe₄'s gap, which these edges don't allow for, so they may be out by a few tenths of an eV.", "Nothing tests how far the two crystals would react in time, or whether this interface could be grown. Other faces, endings or oxygen contents can give very different values."], "caution": "Some of these results are doubtful; see the notes after them.", "substrate": {"formula": "Cu2CdSnTe4", "space_group": "I-42m", "lattice_lengths_A": [6.214, 6.214, 12.35], "face": "(001)", "cells_in_the_ending": 1, "outer_planes_before_relaxing": "Cu, Te₂ at 1.3 Å (the cut goes through a plane of Cu₂, and leaves it partly filled, with Cu)", "on_the_relaxed_bare_face": "each element's outermost atom lies at a depth of 0.0 Å for Te, 0.0 Å for Cu, 1.7 Å for Cd and 1.8 Å for Sn", "hse06_gap_eV": 0.51, "r2scan_rvv10_gap_without_spin_orbit_coupling_eV": 0.17, "spin_orbit_coupling_included": true, "bare_ionisation_energy_eV": 4.87, "bare_electron_affinity_eV": 4.36}, "film": {"formula": "Pd", "space_group": "Fm-3m", "lattice_lengths_A": [3.897, 3.897, 3.897], "face": "(100)", "cells_in_the_ending": 1, "outer_planes_before_relaxing": "Pd, Pd at 1.9 Å", "note": "The lattice lengths are the unstrained crystal's, and the bare levels the strained film's.", "bare_work_function_eV": 5.17}, "fit": "5 cells of Pd(100) on 1 of Cu₂CdSnTe₄(001), with [031] along [100], in 38.6 Å² and 62 atoms; the film is strained by +0.8% and +0.8% in the plane and −1.2% along its normal", "values": {"electron_barrier_eV": 0.34, "hole_barrier_eV": 0.17, "work_of_separation_J_per_m2": 2.27, "shortest_distance_across_A": 2.54, "interface_dipole_eV": 0.46}, "standard_errors": {"electron_barrier_eV": 0.2, "hole_barrier_eV": 0.2, "interface_dipole_eV": 0.2}, "definitions": {"electron_barrier_eV": "The substrate's conduction edge less the Fermi level.", "hole_barrier_eV": "The Fermi level less the substrate's valence edge.", "work_of_separation_J_per_m2": "The energy to part the interface into two relaxed slabs, with the film still strained.", "shortest_distance_across_A": "The shortest distance between an atom of the substrate and one of the film.", "interface_dipole_eV": "How far joining raises the film's levels against the substrate's, from where a common vacuum level puts them.", "standard_errors": "Rough allowances for tied endings, a field in a slab, charge in r²SCAN's bands or a semimetal's gap on the k-mesh. They aren't statistical, and leave out the method's own error."}, "search": ["the learned potential PET-MAD, with D3's dispersion, relaxed 32 placings, and has a work of separation of 2.27 J/m² for this one", "Cu₂CdSnTe₄ ends, before relaxing and in one cell of its face, in Cu, Te₂ at 1.3 Å (the cut goes through a plane of Cu₂, and leaves it partly filled, with Cu)"], "other_endings": [], "bonding": "shortest distance across 2.54 Å (Pd–Te, the film's atom first); contacts within 1.17 times their covalent radii and 0.7 Å of both atoms' shortest: Pd–Te 15.5 per nm² at 2.54–2.67 Å, Pd–Cu 10.4 per nm² at 2.56–2.73 Å", "structure": {"cell_A": [[6.214, 0.0, 0.0], [0.0, 6.214, 0.0], [0.0, 0.0, 48.0]], "symbols": "Cu Te Te Cd Sn Te Te Cu Cu Te Te Cd Sn Te Te Cu Cu Te Te Cd Sn Te Te Cu Cu Te Te Cd Sn Te Te Cu Pd Pd Pd Pd Pd Pd Pd Pd Pd Pd Pd Pd Pd Pd Pd Pd Pd Pd Pd Pd Pd Pd Pd Pd Pd Pd Pd Pd Pd Pd", "substrate_atoms": 32, "positions_from_the_learned_potential_A": [[3.11, 0.03, 7.38], [4.88, 1.68, 7.37], [1.37, 4.56, 7.37], [3.1, 3.1, 9.08], [6.21, 6.21, 9.15], [1.55, 1.54, 10.89], [4.66, 4.67, 10.89], [0.0, 3.11, 12.21], [3.11, 0.0, 12.21], [1.57, 4.65, 13.55], [4.65, 1.57, 13.55], [0.0, 0.0, 15.3], [3.11, 3.11, 15.3], [4.65, 4.65, 17.06], [1.57, 1.57, 17.06], [3.11, 0.0, 18.39], [0.0, 3.11, 18.39], [4.67, 1.54, 19.72], [1.54, 4.67, 19.72], [3.11, 3.11, 21.48], [0.0, 0.0, 21.48], [1.54, 1.54, 23.23], [4.67, 4.67, 23.23], [0.0, 3.11, 24.56], [3.11, 0.0, 24.56], [1.57, 4.68, 25.88], [4.61, 1.56, 25.88], [0.1, 0.3, 27.72], [2.92, 2.94, 27.74], [5.42, 3.94, 28.93], [2.59, 5.93, 29.41], [1.16, 2.15, 29.34], [5.0, 0.87, 40.63], [5.63, 2.73, 38.74], [5.0, 0.87, 36.83], [5.62, 2.73, 34.93], [5.02, 0.85, 33.01], [5.6, 2.66, 31.13], [0.03, 4.59, 40.63], [0.65, 0.25, 38.74], [0.03, 4.6, 36.83], [0.66, 0.24, 34.93], [0.03, 4.6, 33.02], [0.59, 0.24, 30.98], [2.52, 5.84, 40.63], [3.14, 1.49, 38.74], [2.52, 5.84, 36.83], [3.14, 1.48, 34.93], [2.53, 5.85, 32.98], [3.15, 1.58, 31.06], [3.76, 3.35, 40.63], [4.38, 5.22, 38.74], [3.76, 3.35, 36.83], [4.38, 5.22, 34.93], [3.75, 3.35, 33.03], [4.44, 5.2, 31.04], [1.27, 2.11, 40.63], [1.9, 3.97, 38.74], [1.28, 2.11, 36.83], [1.9, 3.98, 34.93], [1.27, 2.12, 33.01], [1.87, 3.98, 31.04]], "relaxed_positions_A": [[3.11, 0.03, 7.38], [4.88, 1.68, 7.37], [1.37, 4.56, 7.37], [3.1, 3.1, 9.08], [6.21, 6.21, 9.15], [1.55, 1.54, 10.89], [4.66, 4.67, 10.89], [0.0, 3.11, 12.21], [3.11, 0.0, 12.21], [1.57, 4.65, 13.55], [4.65, 1.57, 13.55], [0.0, 0.0, 15.3], [3.11, 3.11, 15.3], [4.65, 4.65, 17.06], [1.57, 1.57, 17.06], [3.11, 0.0, 18.39], [0.0, 3.11, 18.39], [4.67, 1.54, 19.72], [1.54, 4.67, 19.72], [3.11, 3.11, 21.48], [0.0, 0.0, 21.48], [1.54, 1.54, 23.23], [4.67, 4.67, 23.23], [0.0, 3.11, 24.56], [3.11, 0.0, 24.56], [1.55, 4.7, 25.87], [4.62, 1.55, 25.88], [0.05, 0.24, 27.75], [2.86, 2.91, 27.67], [5.34, 3.88, 28.92], [2.56, 5.96, 29.47], [1.15, 2.14, 29.36], [5.01, 0.88, 40.68], [5.64, 2.74, 38.79], [5.01, 0.88, 36.89], [5.63, 2.75, 34.98], [5.03, 0.86, 33.06], [5.62, 2.68, 31.16], [0.04, 4.61, 40.68], [0.66, 0.26, 38.79], [0.04, 4.61, 36.89], [0.67, 0.26, 34.98], [0.04, 4.62, 33.05], [0.59, 0.26, 31.04], [2.53, 5.85, 40.68], [3.15, 1.5, 38.79], [2.53, 5.85, 36.89], [3.15, 1.5, 34.98], [2.54, 5.86, 33.03], [3.17, 1.59, 31.11], [3.77, 3.37, 40.68], [4.39, 5.23, 38.79], [3.77, 3.37, 36.89], [4.39, 5.23, 34.98], [3.76, 3.36, 33.06], [4.44, 5.21, 31.06], [1.28, 2.12, 40.68], [1.91, 3.99, 38.79], [1.29, 2.12, 36.89], [1.91, 3.99, 34.98], [1.29, 2.14, 33.05], [1.88, 3.98, 31.06]], "largest_force_eV_per_A": 0.014}, "notes_on_the_results": {"known_limit": "Against measurements of liquid metals on crystals with a gap, this method's works of separation did worse than predicting no change. They are those of ideal, clean faces, and can be many times the measured ones, above all on diamond, SiC and nitrides. Our DFT code often warns that a k-mesh, which is shifted off Γ, lacks the crystal's symmetry. For 107 bulk crystals with that warning, the HSE06 gaps were within 0.1 eV of VASP's. Its effect on the slabs is untested. ", "warnings": ["Cu₂CdSnTe₄'s bare levels, and so the dipole, are those of its partly filled plane, and may be far from a real surface's. So may the line-up, where the crystals hardly bond.", "The Fermi level has reached r²SCAN's own valence band, whose carriers hold it back, so the barriers are less sure. The edges are read just behind the relaxed atoms.", "The joined cell has rearranged, moving an atom of Te in Cu₂CdSnTe₄ by 2.1 Å, and another search could end elsewhere.", "Alone, the slab of Cu₂CdSnTe₄ has rearranged, moving an atom of Cu by 1.3 Å. Its bare levels are that slab's, and the work is measured against it."]}, "run_times": ["structure search with the learned potential PET-MAD and D3 (62 atoms): 96 s on 16 vCPUs (Intel Xeon).", "r²SCAN+rVV10 potentials and edges of a bulk crystal in our DFT code (8 atoms): 8 s on 16 vCPUs (AMD EPYC).", "HSE06 band edges of a bulk crystal in our DFT code (8 atoms): 22 s on 16 vCPUs (Intel Xeon).", "r²SCAN+rVV10 relaxation of a slab in our DFT code, 3 runs (30 to 62 atoms): 29 to 404 s each on 16 vCPUs (AMD EPYC).", "r²SCAN+rVV10 single point of a slab in our DFT code, 3 runs (30 to 62 atoms): 77 to 191 s each on 16 vCPUs (AMD EPYC, Intel Xeon)."]}